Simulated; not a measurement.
{"material": "Pn-3m SiC₂N₄(110) on F-43m BeS(110)", "family": "junctions of semiconductors and insulators", "design": {"substrate": "BeS", "film": "SiC2N4", "fit": 1}, "method": "One abrupt interface between two stoichiometric slabs in vacuum, at 0 K, with the film strained to the substrate. Indices are on the axes of each space group's standard setting. Each crystal was relaxed beforehand in r²SCAN+rVV10 in VASP. The learned potential PET-MAD ranked its faces and endings, and with D3 chose the arrangement, and but for magnetic metals and some other magnets set the film's thinning and inner displacements and each slab's far face, which DFT holds as they are. r²SCAN+rVV10 in our DFT code (PAW, 480 eV, dipole correction) relaxed up to 6 Å on each side of the interface, and the same atoms of each slab alone, for up to three pairs of endings. The values are those of the pair with the highest work of separation less the cost of its two cuts, which is the potential's less what the bare slabs gain in DFT. Band edges are those of the unstrained bulk crystals in HSE06, plus any spin–orbit shift from r²SCAN in VASP, lined up by the atoms' potentials in each slab's middle, and followed to the interface along any field there.", "check_against_measurements": {"summary": "The valence offsets were compared with published measurements on 103 pairs, whatever face was measured, and the conduction offsets on 40, many of them derived from measured gaps. They were 0.91 and 0.93 eV off (root mean square). Half of the valence offsets were within 0.38 eV, but 19 missed by over 1 eV, and the worst by 3.9 eV. Sorted afterwards, those with a face that is said to be made neutral by a partly filled plane, or with a warning of a field, did no better than predicting no change, and those with a gap of over 6 eV were about 1.2 eV off. The work and the dipole are unchecked. About a fifth of the library was added after this comparison: most of its magnets, ordered alloys and semimetals, every crystal of over 24 atoms, and those with Pr, Nd or a noble gas.", "properties": {"valence offset": {"bar": "missed, with a mean error in a change of 0.92 eV, against a bar of 0.35 and 1.76 for predicting no change", "least_change_taken_as_resolved": "0.95 eV"}, "conduction offset": {"bar": "missed, with a mean error in a change of 0.70 eV, against a bar of 0.35 and 1.42 for predicting no change", "least_change_taken_as_resolved": "0.95 eV"}}}, "known_limit": "Our DFT code often warns that a k-mesh, which is shifted off Γ, lacks the crystal's symmetry. For 107 bulk crystals with that warning, the HSE06 gaps were within 0.1 eV of VASP's. Its effect on the slabs is untested.", "warnings": ["Nothing tests how far the two crystals would react in time, or whether this interface could be grown. Other faces, endings or oxygen contents can give very different values."], "caution": "Some of these results are doubtful; see the notes after them.", "substrate": {"formula": "BeS", "space_group": "F-43m", "lattice_lengths_A": [4.865, 4.865, 4.865], "face": "(110)", "cells_in_the_ending": 1, "outer_planes_before_relaxing": "BeS, BeS at 1.7 Å", "on_the_relaxed_bare_face": "each element's outermost atom lies at a depth of 0.0 Å for S and 0.5 Å for Be", "hse06_gap_eV": 4.08, "r2scan_rvv10_gap_without_spin_orbit_coupling_eV": 3.53, "spin_orbit_coupling_included": false, "bare_ionisation_energy_eV": 7.18, "bare_electron_affinity_eV": 3.1}, "film": {"formula": "SiC2N4", "space_group": "Pn-3m", "lattice_lengths_A": [6.639, 6.639, 6.639], "face": "(110)", "cells_in_the_ending": 1, "outer_planes_before_relaxing": "N, C at 1.0 Å, N at 2.0 Å (the cut goes through a plane of N₂, and leaves it partly filled, with N)", "on_the_relaxed_bare_face": "each element's outermost atom lies at a depth of 0.0 Å for N, 0.0 Å for C and 0.6 Å for Si", "note": "The lattice lengths are the unstrained crystal's, and the bare levels the strained film's.", "hse06_gap_eV": 5.56, "r2scan_rvv10_gap_without_spin_orbit_coupling_eV": 4.79, "spin_orbit_coupling_included": false, "bare_ionisation_energy_eV": 7.27, "bare_electron_affinity_eV": 1.71}, "fit": "1 cell of SiC₂N₄(110) on 4 of BeS(110), with [001] along [1-10], in 66.9 Å² and 144 atoms; the film is strained by +3.6% and +3.6% in the plane and −5.4% along its normal", "values": {"valence_offset_eV": -0.19, "conduction_offset_eV": 1.3, "work_of_separation_J_per_m2": 0.82, "shortest_distance_across_A": 1.58, "interface_dipole_eV": -0.1, "alignment": "straddling (type I), with the lower conduction edge in BeS and the higher valence edge in BeS"}, "standard_errors": {}, "definitions": {"valence_offset_eV": "The film's valence edge less the substrate's.", "conduction_offset_eV": "The film's conduction edge less the substrate's.", "work_of_separation_J_per_m2": "The energy to part the interface into two relaxed slabs, with the film still strained.", "shortest_distance_across_A": "The shortest distance between an atom of the substrate and one of the film.", "interface_dipole_eV": "How far joining raises the film's levels against the substrate's, from where a common vacuum level puts them."}, "search": ["the learned potential PET-MAD, with D3's dispersion, relaxed 32 placings, and has a work of separation of 0.47 J/m² for this one", "BeS ends, before relaxing and in one cell of its face, in BeS, BeS at 1.7 Å", "SiC₂N₄ ends, before relaxing and in one cell of its face, in N, C at 1.0 Å, N at 2.0 Å (the cut goes through a plane of N₂, and leaves it partly filled, with N)"], "other_endings": [], "bonding": "shortest distance across 1.58 Å (N–Be, the film's atom first); contacts within 1.17 times their covalent radii and 0.7 Å of both atoms' shortest: N–Be 1.5 per nm² at 1.58 Å, Si–S 1.5 per nm² at 2.25 Å", "structure": {"cell_A": [[6.88, 0.0, 0.0], [0.0, 9.729, 0.0], [0.0, 0.0, 48.0]], "symbols": "Be S Be S Be S Be S Be S Be S Be S Be S Be S Be S Be S Be S Be S Be S Be S Be S Be S Be S Be S Be S Be S Be S Be S Be S Be S Be S Be S Be S Be S Be S Be S Be S Be S Be S Be S Be S Be S Be S Be S Be S Be S Be S Be S Be S N C N Si Si C C N N N N N N C C N N Si Si C C N N N N N N C C N N Si Si C C N N N N N N C C N N Si Si C C N N N N N C N", "substrate_atoms": 88, "positions_from_the_learned_potential_A": [[6.88, 9.39, 7.27], [1.72, 3.59, 6.78], [1.72, 2.43, 8.53], [0.0, 1.22, 8.58], [0.0, 9.73, 10.31], [1.72, 3.64, 10.28], [1.72, 2.43, 12.01], [0.0, 1.22, 12.01], [0.0, 0.0, 13.73], [1.72, 3.65, 13.73], [1.72, 2.43, 15.45], [0.0, 1.22, 15.45], [0.0, 0.0, 17.17], [1.72, 3.65, 17.17], [1.72, 2.43, 18.89], [0.0, 1.22, 18.89], [0.01, 0.01, 20.62], [1.74, 3.63, 20.62], [1.71, 2.38, 22.37], [6.88, 1.18, 22.32], [0.02, 9.68, 24.11], [1.75, 3.62, 24.08], [6.88, 4.53, 7.27], [1.72, 8.45, 6.78], [1.72, 7.3, 8.53], [0.0, 6.08, 8.58], [0.0, 4.86, 10.31], [1.72, 8.51, 10.28], [1.72, 7.3, 12.01], [0.0, 6.08, 12.01], [0.0, 4.86, 13.73], [1.72, 8.51, 13.73], [1.72, 7.3, 15.45], [0.0, 6.08, 15.45], [0.0, 4.86, 17.17], [1.72, 8.51, 17.17], [1.72, 7.3, 18.89], [0.0, 6.08, 18.89], [0.03, 4.86, 20.58], [1.73, 8.51, 20.61], [1.73, 7.33, 22.4], [0.03, 6.14, 22.27], [0.04, 4.56, 23.56], [1.78, 8.47, 24.16], [3.44, 9.39, 7.27], [5.16, 3.59, 6.78], [5.16, 2.43, 8.53], [3.44, 1.22, 8.58], [3.44, 9.73, 10.31], [5.16, 3.64, 10.28], [5.16, 2.43, 12.01], [3.44, 1.22, 12.01], [3.44, 0.0, 13.73], [5.16, 3.65, 13.73], [5.16, 2.43, 15.45], [3.44, 1.22, 15.45], [3.44, 0.0, 17.17], [5.16, 3.65, 17.17], [5.16, 2.43, 18.89], [3.44, 1.22, 18.89], [3.43, 0.02, 20.62], [5.18, 3.67, 20.58], [5.2, 2.43, 22.31], [3.48, 1.19, 22.38], [3.57, 9.35, 23.71], [5.16, 3.68, 23.98], [3.44, 4.53, 7.27], [5.16, 8.45, 6.78], [5.16, 7.3, 8.53], [3.44, 6.08, 8.58], [3.44, 4.86, 10.31], [5.16, 8.51, 10.28], [5.16, 7.3, 12.01], [3.44, 6.08, 12.01], [3.44, 4.86, 13.73], [5.16, 8.51, 13.73], [5.16, 7.3, 15.45], [3.44, 6.08, 15.45], [3.44, 4.86, 17.17], [5.16, 8.51, 17.17], [5.16, 7.3, 18.89], [3.44, 6.08, 18.89], [3.46, 4.86, 20.58], [5.16, 8.53, 20.59], [5.21, 7.36, 22.36], [3.46, 6.15, 22.27], [3.43, 4.57, 23.53], [5.25, 8.38, 24.11], [0.83, 7.41, 41.22], [6.71, 7.85, 40.76], [5.64, 8.38, 40.28], [4.61, 8.08, 39.05], [2.24, 3.3, 38.72], [3.57, 5.43, 39.26], [2.89, 0.64, 38.83], [3.48, 4.18, 39.36], [3.74, 6.59, 39.18], [2.22, 1.68, 38.66], [3.42, 9.32, 38.93], [0.94, 4.13, 38.12], [5.34, 7.98, 37.51], [6.87, 3.72, 37.44], [6.49, 8.13, 37.15], [5.93, 3.39, 36.8], [0.75, 8.26, 36.79], [4.95, 3.39, 35.43], [1.74, 8.26, 35.43], [3.34, 0.97, 35.43], [3.35, 5.83, 35.43], [2.63, 9.71, 35.43], [4.06, 1.93, 35.43], [2.62, 6.8, 35.43], [4.08, 4.87, 35.43], [0.76, 8.26, 34.05], [5.93, 3.39, 34.06], [6.79, 8.24, 33.2], [6.77, 3.39, 33.2], [5.93, 8.26, 32.36], [0.75, 3.4, 32.35], [4.95, 8.26, 30.99], [1.74, 3.39, 30.98], [3.34, 5.83, 30.99], [3.35, 0.97, 30.99], [2.63, 4.85, 30.99], [4.06, 6.79, 30.98], [2.62, 1.93, 30.99], [4.08, 0.01, 30.99], [0.68, 3.42, 29.64], [5.89, 8.14, 29.54], [6.35, 3.3, 29.5], [6.73, 8.26, 28.69], [5.12, 3.18, 29.33], [0.75, 8.46, 27.83], [4.6, 2.82, 27.71], [2.04, 7.72, 27.12], [3.57, 0.15, 27.44], [2.87, 5.07, 27.26], [3.45, 8.67, 27.3], [3.73, 1.31, 27.65], [2.16, 6.09, 27.22], [3.47, 4.05, 27.27], [5.97, 2.71, 26.76], [6.43, 1.79, 26.06], [0.06, 0.95, 25.37]], "relaxed_positions_A": [[6.88, 9.39, 7.27], [1.72, 3.59, 6.78], [1.72, 2.43, 8.53], [0.0, 1.22, 8.58], [0.0, 9.73, 10.31], [1.72, 3.64, 10.28], [1.72, 2.43, 12.01], [0.0, 1.22, 12.01], [0.0, 0.0, 13.73], [1.72, 3.65, 13.73], [1.72, 2.43, 15.45], [0.0, 1.22, 15.45], [0.0, 0.0, 17.17], [1.72, 3.65, 17.17], [1.72, 2.43, 18.89], [0.0, 1.22, 18.89], [-0.02, 0.01, 20.62], [1.71, 3.62, 20.62], [1.67, 2.41, 22.4], [6.86, 1.18, 22.35], [-0.12, 9.74, 24.16], [1.68, 3.61, 24.12], [6.88, 4.53, 7.27], [1.72, 8.45, 6.78], [1.72, 7.3, 8.53], [0.0, 6.08, 8.58], [0.0, 4.86, 10.31], [1.72, 8.51, 10.28], [1.72, 7.3, 12.01], [0.0, 6.08, 12.01], [0.0, 4.86, 13.73], [1.72, 8.51, 13.73], [1.72, 7.3, 15.45], [0.0, 6.08, 15.45], [0.0, 4.86, 17.17], [1.72, 8.51, 17.17], [1.72, 7.3, 18.89], [0.0, 6.08, 18.89], [-0.01, 4.85, 20.58], [1.7, 8.5, 20.65], [1.7, 7.23, 22.36], [-0.03, 6.08, 22.32], [-0.05, 4.54, 23.65], [1.72, 8.48, 24.22], [3.44, 9.39, 7.27], [5.16, 3.59, 6.78], [5.16, 2.43, 8.53], [3.44, 1.22, 8.58], [3.44, 9.73, 10.31], [5.16, 3.64, 10.28], [5.16, 2.43, 12.01], [3.44, 1.22, 12.01], [3.44, 0.0, 13.73], [5.16, 3.65, 13.73], [5.16, 2.43, 15.45], [3.44, 1.22, 15.45], [3.44, 0.0, 17.17], [5.16, 3.65, 17.17], [5.16, 2.43, 18.89], [3.44, 1.22, 18.89], [3.43, -0.01, 20.6], [5.15, 3.63, 20.59], [5.16, 2.41, 22.34], [3.41, 1.19, 22.35], [3.51, 9.42, 23.73], [5.08, 3.63, 24.01], [3.44, 4.53, 7.27], [5.16, 8.45, 6.78], [5.16, 7.3, 8.53], [3.44, 6.08, 8.58], [3.44, 4.86, 10.31], [5.16, 8.51, 10.28], [5.16, 7.3, 12.01], [3.44, 6.08, 12.01], [3.44, 4.86, 13.73], [5.16, 8.51, 13.73], [5.16, 7.3, 15.45], [3.44, 6.08, 15.45], [3.44, 4.86, 17.17], [5.16, 8.51, 17.17], [5.16, 7.3, 18.89], [3.44, 6.08, 18.89], [3.43, 4.85, 20.58], [5.15, 8.51, 20.61], [5.15, 7.33, 22.38], [3.42, 6.1, 22.29], [3.37, 4.57, 23.61], [5.15, 8.39, 24.15], [1.09, 7.54, 40.84], [6.97, 7.99, 40.38], [5.9, 8.51, 39.9], [4.87, 8.21, 38.67], [2.5, 3.43, 38.34], [3.83, 5.56, 38.88], [3.15, 0.77, 38.45], [3.74, 4.31, 38.98], [4.0, 6.72, 38.8], [2.48, 1.81, 38.29], [3.68, 9.45, 38.55], [1.19, 4.26, 37.74], [5.6, 8.11, 37.13], [7.13, 3.85, 37.06], [6.75, 8.26, 36.77], [6.19, 3.52, 36.42], [1.01, 8.39, 36.41], [5.21, 3.52, 35.05], [2.0, 8.39, 35.05], [3.59, 1.1, 35.05], [3.61, 5.96, 35.06], [2.88, 9.84, 35.05], [4.32, 2.06, 35.05], [2.88, 6.93, 35.05], [4.34, 5.0, 35.05], [1.02, 8.4, 33.67], [6.19, 3.52, 33.68], [7.05, 8.37, 32.82], [7.03, 3.52, 32.82], [6.19, 8.39, 31.98], [1.01, 3.53, 31.97], [5.21, 8.39, 30.61], [2.0, 3.52, 30.6], [3.59, 5.96, 30.61], [3.61, 1.1, 30.61], [2.88, 4.98, 30.61], [4.32, 6.92, 30.6], [2.88, 2.06, 30.61], [4.34, 0.14, 30.61], [0.91, 3.56, 29.3], [6.14, 8.38, 29.18], [6.58, 3.47, 29.26], [6.81, 8.14, 28.21], [5.37, 3.39, 29.19], [0.57, 7.89, 27.21], [4.71, 3.06, 27.64], [2.04, 7.96, 26.38], [3.35, 0.59, 27.26], [3.28, 5.44, 26.82], [3.02, 9.19, 26.97], [3.69, 1.69, 27.61], [2.79, 6.46, 26.39], [3.76, 4.4, 27.19], [6.08, 2.83, 26.7], [6.44, 1.83, 26.08], [-0.03, 0.9, 25.47]], "largest_force_eV_per_A": 0.044}, "notes_on_the_results": {"warnings": ["Alone, the slab of SiC₂N₄ has states deep in its gap, as a face that isn't fully reconstructed does. Its bare levels, the dipole and the work may therefore be far from a real surface's, and so may the line-up where the crystals hardly bond.", "The joined cell has rearranged, moving an atom of N in SiC₂N₄ by 3.7 Å, and another search could end elsewhere.", "Alone, the slab of SiC₂N₄ has rearranged, moving an atom of N by 4.0 Å. Its bare levels are that slab's, and the work is measured against it.", "In the joined cell, through much of the slab of SiC₂N₄, some distances between neighbours have changed by about 1.0 Å beyond any strain, so it may no longer have the structure that is named."]}, "run_times": ["structure search with the learned potential PET-MAD and D3 (144 atoms): 617 s on 16 vCPUs (AMD EPYC).", "r²SCAN+rVV10 potentials and edges of a bulk crystal in our DFT code, 2 runs (2 to 14 atoms): 4 to 5 s each on 16 vCPUs (AMD EPYC).", "HSE06 band edges of a bulk crystal in our DFT code, 2 runs (2 to 14 atoms): 6 to 7 s each on 16 vCPUs (AMD EPYC).", "r²SCAN+rVV10 relaxation of a slab in our DFT code, 3 runs (56 to 144 atoms): 39 to 166 s each on 16 vCPUs (AMD EPYC, Intel Xeon).", "r²SCAN+rVV10 single point of a slab in our DFT code, 3 runs (56 to 144 atoms): 16 to 71 s each on 16 vCPUs (AMD EPYC, Intel Xeon)."]}